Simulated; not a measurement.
{"interface": "coincidence interface of Al(111) with N-terminated TiN(111)", "series": ["Clean interfaces of Al(111) with liners and caps", "Clean interfaces of conductors with N-terminated TiN(111)"], "method": "Plane-wave PAW r²SCAN in our DFT code, at 0 K, with a smooth cutoff centred on 510 eV. The cell is a superlattice of 161 atoms and 90 Å², with no vacuum. The wire, Al, has its own lattice, and its partner is strained to fit. The atoms and the period were relaxed with 3×3 k-points in the plane and 0.25 eV of Gaussian smearing. The works are from single points with 4×4 k-points and 0.2 eV, extrapolated to no smearing, each with a search for lower electronic states, magnetic ones included. The superlattice's k-points are staggered along z on purpose, for which our DFT code can warn of an asymmetric mesh. A parted cell has 13 Å of vacuum and a dipole correction, and was shaken and relaxed, with the atoms at the superlattice's second interface held. No reconstruction of a bare face was searched for. r²SCAN+rVV10, PBEsol and RPBE are single points on those structures, scaled to their own volumes of Al.", "search": "The learned potentials PET-MAD-XS and PET-MAD proposed forms of a slab, in two independent searches. They made 62 relaxations and 96 short anneals, over translations of one crystal and over the number of Al atoms at the interface. DFT's low forms then had 16 anneals of 20 ps on another learned potential. The orientation and the partner's termination were chosen, and not searched. The interface was kept sharp, so mixing and reaction weren't tried. r²SCAN relaxed 14 of the forms. The lowest (on the finer mesh, where several were close), or a more symmetric one within 0.03 eV of it, was closed into the superlattice, whose second interface is as cut. That was relaxed again when shaken, and with the potential's likeliest vacancies and extra Al atoms. Nothing there was over 0.05 eV lower.", "known_errors": "On the same structures of nine interfaces with small repeats and no magnetic metal, two of them with compound wires, VASP's r²SCAN (with rVV10 for one), on other k-points, gave works of separation within 0.05 J/m², and within 1.4%, of our DFT code's. In 12 interfaces with elemental wires that were drawn at random, and in five on SiO2, further anneals of twice the length, from another seed, found no form over 0.05 eV lower. No conductor's thickness was tested. A real liner is often amorphous, off its formula, oxidised or mixed with the wire, and a small cell has no widely spaced misfit dislocations.", "lab_check": "This sort missed its lab check, of works of adhesion. Differences between pairs were off by 1.35 J/m², or 143% of their measured size. Ours was the weakest of the one to three interfaces that we calculated for a pair. Those are at 0 K, and their bare faces can be far more reactive than real ones, while most measurements were made hot.", "works": {"about": "The work of adhesion parts the two materials, and leaves a perfect face of Al, for which any atoms come from or go to its bulk. Where the interface had moved the partner's atoms far, its face was also relaxed as cut, and the lower one counts. The work of separation leaves each face with the atoms that it had at the interface, in the nearest minimum, which needn't be their lowest. The last work parts the wire itself, and leaves its 12 nearest atoms in the cell on the partner, in the nearest minimum.", "work_of_adhesion_J_m2": {"r²SCAN": 3.92, "r²SCAN+rVV10": 4.43, "PBEsol": 4.35, "RPBE": 3.03}, "work_of_separation_J_m2": {"r²SCAN": 4.32, "r²SCAN+rVV10": 4.82, "PBEsol": 4.67, "RPBE": 3.33}, "work_of_parting_within_the_wire_J_m2": {"r²SCAN": 2.13, "r²SCAN+rVV10": 2.47, "PBEsol": 2.18, "RPBE": 1.77}, "weaker_cut_by_the_works_of_separation_and_of_parting": {"within the wire": ["r²SCAN", "r²SCAN+rVV10", "PBEsol", "RPBE"]}}, "r²SCAN": {"surface_cells_of_wire_and_partner": [13, 12], "angle_between_their_shortest_lattice_vectors_deg": 16.1, "wire_strain_percent": 0, "partner_principal_strains_percent": [-1.7, -1.7], "wire_thickness_A": 12.8, "partner_thickness_A": 8.8, "wire_atoms_in_a_full_layer": 13, "wire_atoms_added_at_the_interface": -1, "wires_outer_layers": [{"atoms": 12, "spacing_from_the_partners_first_layer_A": 1.0}], "pairs_across_the_interface": {"Al-N": {"shortest_A": 1.94, "within_2.3_A": {"pairs_per_nm2": 40.1, "mean_A": 1.97}}, "Al-Ti": {"shortest_A": 2.93, "within_3.37_A": {"pairs_per_nm2": 40.1, "mean_A": 2.97}}}, "layers": {"the wire's first layer": {"Al": {"atoms": 12, "range_of_heights_A": 0.06}}, "the partner's first layer": {"N": {"atoms": 12, "range_of_heights_A": 0.02}}, "the wire's middle": {"Al": {"atoms": 26}}, "the partner's middle": {"N": {"atoms": 24}, "Ti": {"atoms": 12}}}, "work_functions_of_the_bare_faces_eV": {"wire": 4.08, "partner, as strained": 7.2}, "with_more_or_fewer_of_the_wires_atoms": {"about": "These are on the relaxations' mesh, with atoms taken from or given to bulk Al. The search's slabs have only about 8 Å of the wire, with a free face, and could slide and rebuild. The defects began in the wire's first two layers, and were relaxed with the period and the second interface held, so the two can differ.", "lowest_formation_energy_found_in_the_superlattice_eV": {"vacancy": 0.26}, "lowest_slab_found_by_atoms_added_eV": {"-4": 1.09, "-3": 0.56, "-2": 0.13, "-1": 0.0, "0": 2.49}}}, "structure": {"about": "The superlattice's repeat, relaxed in r²SCAN, in Å. The interface is at z = 10.81, with the wire below it, and x is the wire's [-101].", "cell": [[9.887, 2.446, 0.0], [-7.062, 7.339, 0.0], [0.0, 0.0, 21.61]], "atoms": ["Al -0.980 1.566 0.756", "Al -2.276 4.079 0.756", "Al 6.083 4.147 0.756", "Al 0.478 4.028 0.929", "Al 0.423 8.992 0.929", "Al 4.750 6.558 0.929", "Al -0.941 6.518 1.100", "Al 3.304 4.084 1.100", "Al 3.289 8.977 1.100", "Al -3.648 6.495 1.109", "Al 1.798 1.547 1.109", "Al 4.677 1.751 1.109", "Al 1.884 6.526 1.204", "Al -0.959 3.256 3.203", "Al 7.536 3.284 3.203", "Al 6.137 5.699 3.203", "Al -5.173 5.693 3.320", "Al 1.866 3.268 3.320", "Al -0.929 8.170 3.320", "Al 0.446 0.831 3.346", "Al -2.352 5.683 3.346", "Al 4.733 3.280 3.346", "Al 3.296 0.818 3.352", "Al 0.459 5.687 3.361", "Al 3.323 5.711 3.361", "Al 1.870 8.180 3.361", "Al -2.353 2.449 5.544", "Al -3.786 4.885 5.610", "Al 0.473 2.471 5.610", "Al 6.140 2.436 5.610", "Al -0.948 4.897 5.631", "Al 4.711 4.888 5.631", "Al 8.951 2.454 5.631", "Al -5.179 7.340 5.639", "Al -2.352 7.342 5.639", "Al 3.295 2.450 5.639", "Al 1.880 4.902 5.671", "Al 0.479 7.341 5.671", "Al 3.293 7.335 5.671", "Al -2.419 4.076 7.830", "Al 6.158 4.025 7.830", "Al -0.912 1.692 7.830", "Al -3.764 6.503 7.905", "Al 1.863 1.643 7.905", "Al 4.728 1.646 7.905", "Al 0.359 4.168 7.934", "Al 0.604 9.026 7.934", "Al 4.689 6.385 7.934", "Al -0.964 6.631 7.950", "Al 3.217 4.008 7.950", "Al 3.398 8.940 7.950", "Al 1.884 6.526 8.005", "Al -2.552 6.939 10.282", "Al 3.744 2.478 10.282", "Al -5.428 7.715 10.282", "Al 0.274 6.103 10.291", "Al 3.055 5.343 10.291", "Al 2.323 8.132 10.291", "Al 0.961 3.250 10.306", "Al -0.492 8.964 10.306", "Al -4.705 4.919 10.306", "Al -1.837 4.078 10.341", "Al 8.686 3.634 10.341", "Al 5.865 4.528 10.341", "N 4.938 1.226 11.297", "N 2.122 2.035 11.297", "N -4.233 6.532 11.297", "N 7.046 3.266 11.300", "N -0.698 2.841 11.300", "N -3.521 3.686 11.300", "N 4.239 4.095 11.303", "N -1.399 5.702 11.303", "N 2.812 9.781 11.303", "N 3.531 6.947 11.321", "N 0.696 7.742 11.321", "N 1.425 4.890 11.321", "Ti 3.296 0.818 12.727", "Ti 3.992 8.567 12.733", "Ti 2.597 3.680 12.733", "Ti -0.937 7.332 12.733", "Ti 5.410 2.848 12.734", "Ti 0.482 1.633 12.734", "Ti -3.064 5.312 12.734", "Ti -2.353 2.449 12.742", "Ti 4.696 5.719 12.743", "Ti 1.177 9.365 12.743", "Ti -0.221 4.495 12.743", "Ti 1.884 6.526 12.746", "N 5.875 4.484 13.906", "N -1.880 4.091 13.906", "N -1.168 1.218 13.906", "N 3.762 2.444 13.916", "N 6.590 1.630 13.916", "N 0.946 3.264 13.916", "N -2.591 6.941 13.916", "N -5.407 7.748 13.916", "N -4.709 4.899 13.916", "N 2.357 8.152 13.926", "N 3.056 5.303 13.926", "N 0.239 6.123 13.926", "Ti -3.524 3.665 15.129", "Ti 7.066 3.274 15.129", "Ti -0.716 2.854 15.129", "Ti -7.054 7.338 15.151", "Ti 4.231 4.075 15.151", "Ti -1.413 5.720 15.151", "Ti 3.537 6.929 15.161", "Ti 0.708 7.756 15.161", "Ti 1.407 4.893 15.161", "Ti 4.944 1.230 15.161", "Ti 2.116 2.038 15.161", "Ti -4.233 6.525 15.161", "N -2.353 2.449 16.357", "N 5.404 2.848 16.389", "N -3.061 5.317 16.389", "N 0.484 1.628 16.389", "N 4.695 5.696 16.392", "N 1.198 9.376 16.392", "N -0.241 4.507 16.392", "N 2.584 3.666 16.398", "N -0.943 7.350 16.398", "N -5.876 6.116 16.398", "N 3.296 0.818 16.415", "N 1.884 6.526 16.420", "Ti -1.166 1.237 17.529", "Ti 5.890 4.473 17.529", "Ti -1.897 4.083 17.529", "Ti 5.159 7.337 17.591", "Ti -0.456 8.957 17.591", "Ti 0.949 3.284 17.591", "Ti 3.726 2.450 17.652", "Ti -2.567 6.969 17.652", "Ti -5.394 7.713 17.652", "Ti 2.406 8.132 17.653", "Ti 3.013 5.271 17.653", "Ti 0.233 6.176 17.653", "N 3.597 6.854 18.859", "N 0.744 7.846 18.859", "N 1.311 4.879 18.859", "N 4.997 1.278 18.882", "N 2.047 2.060 18.882", "N -4.217 6.454 18.882", "N 4.323 4.047 18.894", "N -1.483 5.654 18.894", "N -0.013 0.092 18.894", "N 7.105 3.286 18.964", "N 6.354 6.071 18.964", "N -0.745 2.883 18.964", "Al -0.375 4.522 19.941", "Al 4.749 5.572 19.941", "Al 8.340 2.145 19.941", "Al -3.085 5.225 19.946", "Al 0.417 1.694 19.946", "Al 5.495 2.874 19.946", "Al -2.353 2.449 20.024", "Al -4.941 7.044 20.546", "Al -2.215 7.696 20.546", "Al 2.920 2.392 20.546", "Al 2.065 4.972 20.588", "Al 0.447 7.147 20.588", "Al 3.140 7.460 20.588"]}, "run_times": ["search for the interface's forms with the learned potentials PET-MAD-XS and PET-MAD, 2 runs (136 atoms): 757 to 903 s each on 16 vCPUs (AMD EPYC).", "r²SCAN relaxation of a bulk crystal, in our DFT code, 2 runs (4 to 8 atoms): 8 to 11 s each on 8 vCPUs (AMD EPYC).", "r²SCAN relaxation, in our DFT code, 19 runs (132 to 162 atoms): 11 to 19 s each on one H200.", "r²SCAN relaxation, in our DFT code, 5 runs (134 to 161 atoms): 11 to 18 s each on one H100.", "anneals by molecular dynamics, and relaxations with a learned potential, and not DFT, 4 runs (132 to 135 atoms): 299 to 408 s each on one shared H100.", "r²SCAN single point, in our DFT code, 8 runs (134 to 162 atoms): 9 to 48 s each on one H200.", "search for the second interface's translation with the learned potential PET-MAD (161 atoms): 168 s on 8 vCPUs (AMD EPYC).", "r²SCAN relaxation, in our DFT code (161 atoms): 44 s on 16 vCPUs (AMD EPYC).", "search for vacancies and extra atoms with the learned potential PET-MAD (161 atoms): 178 s on 16 vCPUs (AMD EPYC).", "r²SCAN single point, in our DFT code (161 atoms): 39 s on one H100.", "r²SCAN+rVV10 relaxation of a bulk crystal, in our DFT code (4 atoms): 7 s on 8 vCPUs (AMD EPYC).", "r²SCAN+rVV10 single point, in our DFT code, 4 runs (161 to 162 atoms): 32 to 44 s each on one H200.", "PBEsol relaxation of a bulk crystal, in our DFT code (4 atoms): 7 s on 8 vCPUs (AMD EPYC).", "PBEsol single point, in our DFT code, 3 runs (161 to 162 atoms): 19 to 25 s each on one H200.", "RPBE relaxation of a bulk crystal, in our DFT code (4 atoms): 8 s on 8 vCPUs (AMD EPYC).", "RPBE single point, in our DFT code, 3 runs (161 to 162 atoms): 18 to 27 s each on one H200.", "PBEsol single point, in our DFT code (161 atoms): 26 s on one H100.", "RPBE single point, in our DFT code (161 atoms): 18 s on one H100."]}